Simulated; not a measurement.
{"property": "nucleation of a metal on a surface: a small cluster, flat against heaped", "metal": "Cu", "atoms": 4, "substrate": "monolayer h-BN", "series": ["Cu clusters on monolayer h-BN, by the number of atoms", "Clusters of 4 atoms on monolayer h-BN, by the metal", "Clusters of 4 Cu atoms, by the substrate"], "slab": "It's one free-standing layer. Its cell has 50 atoms.", "method": "Plane-wave PAW DFT in our DFT code, with a dipole correction, a 2×2 k-mesh and 0.03 eV of Gaussian smearing, from which the energies are extrapolated to none. r²SCAN+rVV10 (cutoff 510 eV) chose the structures. PBEsol (510 eV) and rev-vdW-DF2 (510 eV) relaxed those again wherever they give a value, with no wider search. Each of these has its own lattice constant. HSE06+D3(BJ) (510 eV) gives single points on r²SCAN+rVV10's structures. r²SCAN+rVV10 in VASP (600 eV) gives single points on r²SCAN+rVV10's structures, for which two starts of the spins were tried. In our DFT code each final energy had a search for lower electronic states with collinear spins, which doesn't try every magnetic order. There is no spin–orbit, zero-point or thermal term, and no vibrations were calculated. The free atom is in each method's lowest state, which needn't be the real atom's.", "search": "The learned potentials PET-MAD-S v1.6.0 and PET-OMat-S v1.0.0 (with D3) and a third one relaxed 490 random, grown and altered starts, and any that split or came within 4.3 Å of its periodic image was dropped. r²SCAN+rVV10 at 450 eV on a 1×1 k-mesh shifted off Γ began to relax 12 of their low structures, and went on with 9, of which 3 had the full settings. A potential also chose some of the relaxations' steps, but every structure here ends on DFT's own forces (at most 0.06 eV/Å, or 0.08 in the other relaxed methods).", "definitions": "A cluster is heaped if an atom sits on top of others, or stands over 1.2 Å above one and clearly further from the slab, so an upright one counts. Any other is called flat, and can be tilted, puckered or even three-dimensional. Either may be a saddle. One under which a bond of the slab has parted counts apart, as reacted. Reactions, alloying and defects weren't searched for. But for their difference, the energies are of the lower of flat and heaped, and a positive binding is a gain.", "known_errors": "This method missed our own marks against measurements. In r²SCAN+rVV10, dimers' binding on metals had a median error of 47% (0.09 eV; always guessing the measured median gives 34%), too strong in 6 of 14, with the right sign in 10 of 11 changes over 0.1 eV. Lone atoms' binding, nearly all on metals, had a median error of 26% (0.53 eV; always guessing the measured median gives 15%), too strong in 21 of 26, with the right sign in 48 of 62 changes over 0.1 eV. Whether the flat cluster of six is the lower gave the observed wetting in 50 of 59 pairs, and wrongly said 'wets' in 9 and 'does not wet' in 0, while guessing that metals alone are wetted gets 50. No nitride, silica or passivated face was among these. A search of twice the effort from another seed, on 25 random pairs of this sort, ended over 0.1 eV lower for 8 of 129 structures and as much higher for 1 (by at most 1.2 eV, or 11% of that one's binding against free atoms). It found 6 forms that the first hadn't, and missed 3. With a denser mesh (and a metal one layer thicker) or a wider sheet, the binding per atom of 12 clusters of four against free atoms moved by at most 0.09 eV (2%). Heaped less flat moved by at most 0.11 eV (10% of its mean size), but for one case whose new search missed the lowest heap, by 2.0 eV.", "energies_eV": {"binding per atom, against lone adatoms": {"r²SCAN+rVV10": 1.44, "PBEsol": 1.57, "rev-vdW-DF2": 1.43, "HSE06+D3(BJ)": 1.37}, "binding of the last atom, against a lone adatom": {"r²SCAN+rVV10": 2.26, "PBEsol": 2.47, "rev-vdW-DF2": 2.19}, "energy per atom over the bulk metal": {"r²SCAN+rVV10": 2.12, "PBEsol": 2.03, "rev-vdW-DF2": 1.81}, "binding per atom, against free atoms": {"r²SCAN+rVV10": 2.02, "PBEsol": 2.04, "rev-vdW-DF2": 1.79, "HSE06+D3(BJ)": 1.61, "r²SCAN+rVV10 in VASP": 2.02}, "binding against two clusters, of 2 and 2 atoms": {"r²SCAN+rVV10": 1.46, "PBEsol": 1.43, "rev-vdW-DF2": 1.1, "HSE06+D3(BJ)": 1.07}}, "agreement_on_the_sign": {"binding per atom, against lone adatoms": "all 4 methods agree"}, "forms_not_found": {"flat": "Of the flat structures that r²SCAN+rVV10 followed, 5 became heaped."}, "structures_in_r²SCAN+rVV10": {"surface_cell_ang": [[12.5, 0.0], [6.25, 10.82]], "heaped": {"shape": "planar", "raised_atoms": 2, "distances_between_neighbours_ang": [2.26, 2.28, 2.29, 2.36, 2.44], "each_atom's_nearest_in_the_slab_ang": ["N 2.23, B 2.48", "N 2.03", "B 4.01", "B 4.03"], "heights_over_the_clean_slab's_highest_atom_but_H_ang": [2.27, 2.15, 4.12, 4.06], "largest_move_of_a_slab_atom_but_H_ang": 0.14, "bader_charge_e": 0.05, "atoms'_Hirshfeld_moments_muB": [0.0, 0.0, 0.0, 0.0], "moment_of_the_cell_muB": 0.0, "highest_filled_and_lowest_empty_level_on_the_mesh_from_the_vacuum_eV": [-4.32, -2.48], "binding_within_the_cluster_lifted_off_and_frozen_eV": 6.75, "binding_of_that_frozen_cluster_to_the_slab_eV": 1.32, "distance_to_its_periodic_image_ang": 9.0, "atoms_from_its_middle_ang": ["Cu 1.86 0.08 -0.88", "Cu -0.57 0.07 -1.00", "Cu 0.53 -0.06 0.97", "Cu -1.83 -0.08 0.91"], "nearest_slab_atoms_ang": ["N -0.50 0.19 -3.02", "N 2.02 0.19 -3.10", "B 0.76 -0.54 -3.01", "B -1.77 -0.54 -3.09", "B -0.50 1.66 -3.09", "B 3.27 -0.54 -3.14", "B 2.01 1.65 -3.12", "N -1.75 -1.98 -3.15", "N 0.76 -1.98 -3.13", "N -3.00 0.19 -3.18", "N -1.75 2.36 -3.15", "N 3.26 -1.98 -3.15", "N 0.76 2.36 -3.14"]}}, "states_in_HSE06+D3(BJ)": {"heaped": {"moment_of_the_cell_muB": 0.0, "highest_filled_and_lowest_empty_level_on_the_mesh_from_the_vacuum_eV": [-4.32, -2.1]}, "clean slab": {"band_edges_from_the_vacuum_on_a_3x3_mesh_through_Gamma_eV": [-6.57, -0.9]}}, "lone_adatom": {"binding_against_the_free_atom_eV": {"r²SCAN+rVV10": 0.57, "PBEsol": 0.48, "rev-vdW-DF2": 0.36, "HSE06+D3(BJ)": 0.24}, "in_r²SCAN+rVV10": {"each_atom's_nearest_in_the_slab_ang": ["N 2.09"], "heights_over_the_clean_slab's_highest_atom_but_H_ang": [2.15], "largest_move_of_a_slab_atom_but_H_ang": 0.06, "bader_charge_e": 0.01, "atoms'_Hirshfeld_moments_muB": [0.8], "moment_of_the_cell_muB": 1.0, "highest_filled_and_lowest_empty_level_on_the_mesh_from_the_vacuum_eV": [-4.33, -2.77]}}, "free_atom's_unpaired_electrons": {"r²SCAN+rVV10": 1.0, "PBEsol": 1.0, "rev-vdW-DF2": 1.0, "HSE06+D3(BJ)": 1.0, "r²SCAN+rVV10 in VASP": 1.0}, "bulk_metal_cohesive_energy_eV": {"r²SCAN+rVV10": 4.14, "PBEsol": 4.08, "rev-vdW-DF2": 3.6}, "clean_slab_in_r²SCAN+rVV10": {"band_edges_from_the_vacuum_on_a_3x3_mesh_through_Gamma_eV": [-6.04, -0.84]}, "other_runs": "Those of the lone adatom, the clean slab and the other references are in this pair's record of two atoms, and each smaller cluster's in its own.", "run_times": ["relaxations with a learned potential, and not DFT, 4 runs (54 atoms): 1 to 15 s each on one shared H100.", "search for a cluster's structures on the learned potential PET-MAD-S v1.6.0 (54 atoms): 184 s on 8 vCPUs (AMD EPYC).", "search for a cluster's structures on the learned potential PET-OMat-S v1.0.0 (54 atoms): 209 s on 8 vCPUs (AMD EPYC).", "r²SCAN+rVV10 points of a first look at a cluster (first steps chosen on PET-MAD-S v1.6.0, corrected to them), in our DFT code, 3 runs (54 atoms): 47 to 51 s each on 8 vCPUs (AMD EPYC).", "r²SCAN+rVV10 points of a first look at a cluster (first steps chosen on PET-OMat-S v1.0.0, corrected to them), in our DFT code, 4 runs (54 atoms): 45 to 59 s each on 8 vCPUs (AMD EPYC).", "r²SCAN+rVV10 points of a first look at a cluster, in our DFT code, 5 runs (54 atoms): 35 to 45 s each on 8 vCPUs (AMD EPYC).", "r²SCAN+rVV10 points that relax a cluster (first steps chosen on PET-OMat-S v1.0.0, corrected to them), in our DFT code, 3 runs (54 atoms): 82 to 89 s each on 8 vCPUs (AMD EPYC).", "r²SCAN+rVV10 points that relax a cluster, in our DFT code, 4 runs (54 atoms): 24 to 61 s each on 8 vCPUs (AMD EPYC).", "r²SCAN+rVV10 points that relax a cluster, with the search for lower states (first steps chosen on PET-OMat-S v1.0.0, corrected to them), in our DFT code, 2 runs (54 atoms): 137 to 242 s each on 16 vCPUs (AMD EPYC).", "r²SCAN+rVV10 points that relax a cluster, with the search for lower states, in our DFT code (54 atoms): 150 s on 16 vCPUs (AMD EPYC).", "r²SCAN+rVV10 points that relax a cluster (first steps chosen on PET-MAD-S v1.6.0, corrected to them), in our DFT code (54 atoms): 55 s on 8 vCPUs (AMD EPYC).", "PBEsol points that relax a cluster, with the search for lower states (first steps chosen on PET-OMat-S v1.0.0, corrected to them), in our DFT code (54 atoms): 36 s on 16 vCPUs (AMD EPYC).", "rev-vdW-DF2 points that relax a cluster, with the search for lower states (first steps chosen on PET-OMat-S v1.0.0, corrected to them), in our DFT code (54 atoms): 45 s on 16 vCPUs (AMD EPYC).", "HSE06+D3(BJ) single point of a cluster on its slab, with the search for lower states, in our DFT code (54 atoms): 23 s on one H200.", "r²SCAN+rVV10 single points of a cluster lifted off its slab, with the search for lower states, in our DFT code (4 atoms): 43 s on 8 vCPUs (AMD EPYC)."]}